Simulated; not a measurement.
{"property": "energy of a planar fault", "host": "BAs", "host_structure": "zinc-blende", "fault": "antiphase boundary on (1 1 0)", "condition": "10×10²⁰ free electrons per cm³", "series": ["The antiphase boundary on (1 1 0) in zinc-blende BAs, by free carriers"], "definition": "The energy is the excess over the perfect crystal, for each unit of the fault's area. The two elements change places across the boundary, so that as built like atoms bond, as many of each. As it relaxed, its two sides moved 0.3 Å sideways from the ideal structure's. The carriers have a uniform background of opposite charge in place of dopants, in the neutral crystal's lattice. The smearing weakens their binding, and a deep level can draw only on the carriers of this short cell.", "method": "r²SCAN, with plane waves and PAW, in a periodic cell of 72 atoms with no vacuum, and two boundaries in its 61 Å. Its structure was searched for in the unstrained neutral crystal. The learned potential PET-MAD relaxed 4 shaken starts, and 4 in cells doubled in the plane. r²SCAN relaxed the ideal structure, the potential's lowest and a shake of the best, with the atoms and the cell's third vector free. No atom was added or removed. The best was then shaken and relaxed again with the free carriers, so a quite different form that this favours would be missed. The plane waves faded out smoothly about a cutoff of 390 eV, with Gaussian smearing of 0.1 eV, and energies are taken to zero width. It was relaxed on 15×11×1 k-points, and its energy is on 30×21×2. The DFT code's search for lower electronic states ran on each final structure, and included magnetic ones. HSE06, PBEsol and LDA repeated it as single points on r²SCAN's structures, at 300, 300 and 300 eV. The structures were scaled by 0.997 for PBEsol and 0.989 for LDA, which brings the pure host to that functional's own volume. HSE06 took the coarser mesh, and its energies add r²SCAN's change from that to the finer one. There is no spin–orbit coupling, and no vibration or temperature. Neighbours are listed out to 2.53 Å, or to 1.22 times the nearest one's distance if that is more.", "known_errors": "Boundaries of this sort haven't been checked against measurements. Cells half as long again moved 14 faults' energies by 1.2 mJ/m² (0.5%) on average, and at most by 9 (2.5%). A search with about three times the starts changed none of 19 boundaries drawn at random. The effect of strain or of carriers hasn't been checked against measurements.", "fault_energy_mJ_per_m2": {"r2SCAN": 237, "HSE06": 251, "PBEsol": 211, "LDA": 225}, "agreement": "The methods agree on the sign. They span 40, or 17% of their mean size.", "at_the_fault_r2SCAN": {"energy_for_each_cell_of_the_plane_meV": 239.7, "area_of_that_cell_ang2": 16.19, "on_the_coarser_mesh_mJ_per_m2": 233, "expansion_along_the_normal_ang": -0.005, "nearest_inequivalent_atoms": [{"element": "As", "height_ang": -4.24, "neighbours_ang": "1 B at 2.062, 3 B at 2.071", "bader_charge_e": -0.22}, {"element": "B", "height_ang": -4.21, "neighbours_ang": "2 As at 2.072, 2 As at 2.079", "bader_charge_e": 0.2}, {"element": "B", "height_ang": -2.56, "neighbours_ang": "1 As at 2.050, 1 As at 2.062, 2 As at 2.075", "bader_charge_e": 0.19}, {"element": "As", "height_ang": -2.5, "neighbours_ang": "2 B at 2.075, 1 B at 2.080, 1 B at 2.108", "bader_charge_e": -0.23}, {"element": "As", "height_ang": -0.94, "neighbours_ang": "1 B at 2.050, 2 B at 2.064, 1 As at 2.449", "bader_charge_e": -0.26}, {"element": "B", "height_ang": -0.75, "neighbours_ang": "1 B at 1.730, 2 As at 2.064, 1 As at 2.108", "bader_charge_e": 0.24}]}, "perfect_crystal_r2SCAN": {"space_group": "F-43m (216)", "unstrained_cell_to_which_the_indices_refer": {"a_ang": 4.785, "b_ang": 4.785, "c_ang": 4.785, "alpha": 90.0, "beta": 90.0, "gamma": 90.0}, "bulk_modulus_at_fixed_shape_and_sites_GPa": 141, "unstrained_gap_eV": 1.38, "atoms": [{"element": "B", "neighbours_ang": "4 As at 2.072", "bader_charge_e": 0.2}, {"element": "As", "neighbours_ang": "4 B at 2.072", "bader_charge_e": -0.22}]}, "structure_r2SCAN": {"space_group": "Pnnm (58)", "cell_ang": [[3.383, 0.0, 0.0], [0.0, 4.785, 0.0], [0.0, 0.0, 60.888]], "atoms_ang": ["B 1.690 2.242 0.853", "As -0.001 3.438 0.852", "B -0.001 -0.151 2.543", "As 1.690 1.045 2.544", "B 1.690 2.242 4.236", "As -0.001 3.438 4.234", "B -0.001 -0.151 5.925", "As 1.690 1.046 5.929", "B 1.690 2.243 7.622", "As -0.001 3.440 7.616", "B -0.001 -0.148 9.303", "As 1.690 1.049 9.318", "B 1.690 2.247 11.015", "As -0.001 3.443 10.993", "B -0.001 -0.139 12.668", "As 1.690 1.061 12.725", "B 1.690 2.229 14.480", "As -0.001 3.398 14.293", "As -0.001 0.194 16.164", "B 1.690 1.362 15.977", "As 1.690 2.530 17.733", "B -0.001 3.730 17.790", "As -0.001 0.149 19.465", "B 1.690 1.345 19.442", "As 1.690 2.543 21.139", "B -0.001 3.739 21.154", "As -0.001 0.151 22.841", "B 1.690 1.348 22.835", "As 1.690 2.545 24.528", "B -0.001 3.742 24.532", "As -0.001 0.153 26.223", "B 1.690 1.349 26.221", "As 1.690 2.546 27.913", "B -0.001 3.742 27.914", "As -0.001 0.154 29.606", "B 1.690 1.350 29.605", "As 1.690 2.546 31.296", "B -0.001 3.742 31.297", "As -0.001 0.154 32.988", "B 1.690 1.350 32.987", "As 1.690 2.545 34.678", "B -0.001 3.742 34.680", "As -0.001 0.153 36.373", "B 1.690 1.349 36.369", "As 1.690 2.544 38.060", "B -0.001 3.741 38.066", "As -0.001 0.150 39.762", "B 1.690 1.347 39.747", "As 1.690 2.541 41.437", "B -0.001 3.737 41.459", "As -0.001 0.138 43.169", "B 1.690 1.338 43.112", "As 1.690 2.586 44.737", "B -0.001 3.754 44.924", "B -0.001 -0.163 46.421", "As 1.690 1.005 46.608", "B 1.690 2.254 48.234", "As -0.001 3.454 48.176", "B -0.001 -0.146 49.886", "As 1.690 1.050 49.909", "B 1.690 2.244 51.598", "As -0.001 3.441 51.583", "B -0.001 -0.149 53.279", "As 1.690 1.048 53.285", "B 1.690 2.242 54.976", "As -0.001 3.438 54.972", "B -0.001 -0.150 56.665", "As 1.690 1.046 56.667", "B 1.690 2.242 58.358", "As -0.001 3.438 58.357", "B -0.001 -0.151 60.048", "As 1.690 1.045 60.049"]}, "notes_on_the_results": {"doubts": ["In HSE06 the DFT code warned of excitonic_instability. That is a numerical caution on a cell with little or no gap, and not a finding."]}, "run_times": ["r²SCAN relaxation of the perfect crystal, in the DFT code (2 atoms): 7 s on 8 vCPUs (AMD EPYC).", "a search of a boundary's structures on the learned potential PET-MAD (72 atoms): 63 s on 16 vCPUs (AMD EPYC).", "r²SCAN relaxation of a fault, with single points of it and of the perfect crystal, in the DFT code (72 atoms): 1,668 s on 16 vCPUs (AMD EPYC 9755).", "r²SCAN relaxation of a fault under its strain or carriers, with single points of it and of the perfect crystal, in the DFT code, in which at least one calculation stopped for want of memory (72 atoms): 1,628 s on 16 vCPUs (AMD EPYC).", "HSE06 single points on r²SCAN's structures, in the DFT code (72 atoms): 953 s on 32 vCPUs (Intel Xeon).", "PBEsol search for the perfect crystal's volume, in the DFT code (2 atoms): 7 s on 8 vCPUs (AMD EPYC).", "PBEsol single points on r²SCAN's structures, in the DFT code (72 atoms): 69 s on 32 vCPUs (AMD EPYC).", "PBEsol single points on r²SCAN's structures, in the DFT code (72 atoms): 582 s on 16 vCPUs (Intel Xeon).", "LDA search for the perfect crystal's volume, in the DFT code (2 atoms): 5 s on 8 vCPUs (Intel Xeon).", "LDA single points on r²SCAN's structures, in the DFT code (72 atoms): 65 s on 32 vCPUs (AMD EPYC).", "LDA single points on r²SCAN's structures, in the DFT code (72 atoms): 267 s on 16 vCPUs (AMD EPYC)."]}